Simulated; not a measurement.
{"formula": "FrKTe5", "space_group": "Cm", "property": "Bader charges", "method": {"name": "r²SCAN+rVV10, with Bader's analysis of the density", "program": "our DFT code", "known_error": "In our tests on over 100 crystals, our DFT code's and VASP's mean charges of an element differed by 0.01 e in the median, and by about 0.3 e at most, in perchlorates, where our DFT code's match a calculation with all the electrons."}, "notes": ["Sites are numbered by element in the order of the structure's list, and are given only where an element's atoms differ by 0.05 e or more.", "A Bader charge is not an oxidation state: in a salt it's usually smaller, and in an alloy it also counts how the atoms share the space.", "Our own script averages the atoms' charges, and gives any maximum of the density on a bond between two like atoms of a non-metal or metalloid to those atoms.", "The values leave out spin–orbit coupling.", "The remaining notes are on the crystal's structure and ground state.", "Nearly all the compounds of Fr from which the hull is built are copies of like elements' compounds, so a missing competing phase is likelier than usual.", "Without spin–orbit coupling, a narrow gap in r²SCAN+rVV10 of a compound of Sb, Te, Hg or Tl can be too wide as well as too narrow."], "structure": {"cell": {"a": 11.958, "b": 9.246, "c": 5.754, "beta": 117.47}, "sites": [["Fr", "2a", 0, 0, 0], ["K", "2a", 0.3653, 0, 0.7165], ["Te", "2a", 0.6821, 0, 0.3607], ["Te", "4b", 0.0927, 0.2679, 0.6058], ["Te", "4b", 0.2773, 0.2587, 0.1272]], "relaxed_in": "r²SCAN+rVV10", "starting_structure": "a guess, made by putting other elements into another crystal's structure, with its cell estimated from like compounds, by learned potentials and a fit to DFT's volumes"}, "values": {"mean_charges_e": {"Fr": 0.75, "K": 0.83, "Te": -0.32}, "charges_of_unlike_sites_e": {"Te1": 0.05, "Te2": -0.39, "Te3": -0.42}, "mean_basin_volumes_Å3": {"Fr": 41.5, "K": 24.8, "Te": 43.2}}, "ground_state": {"method": "r²SCAN+rVV10", "program": "our DFT code", "energy_above_hull_meV_per_atom": 19, "magnetic_order": "none"}, "run_times": {"this_property": ["Our DFT code, r²SCAN+rVV10 single point with Bader charges (7 atoms, 147 k-points): 70 s on 4 vCPUs (Intel Xeon)."]}}